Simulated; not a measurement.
{"reaction": "HfF4 + Al(CH3)3 → Hf(CH3)F3 + Al(CH3)2F", "what": "Exchange of ligands in the gas: F on Hf changes places with CH3 on the Al of Al(CH3)3.", "about": "One reaction of two uncharged molecules in the gas. The first is a precursor for atomic layer or chemical vapour deposition, a fragment of one or the product of its earlier exchanges, and the other a co-reactant, etchant, by-product or radical that it may meet. Such reactions run where doses overlap, and are only analogues of those on a surface. The reaction was listed by rule, so the same pair may react faster in another way, and its molecules may never have been made. Each is taken as a monomer, though some, such as BH3 and many of Al's, dimerise. Formulas show which atoms are joined, and no multiple bonds.", "method": {"program": "PySCF 2.15.1, in Gaussian basis sets with density fitting. Elements beyond Kr have scalar-relativistic core potentials, and lighter ones no relativity.", "search": "The learned potential OrbMol-v2 searched each molecule's shapes, conformers and spins. It sought the path from random guesses with the bonds half made, and by drawing the free molecules together, and followed each saddle down on both sides. Isomers of one complex are taken to interconvert freely.", "structures": "The lowest few forms of each molecule and the lowest path's saddles were relaxed in ωB97X-D3(BJ), in def2-TZVP with def2-SVP on C and H. So were that path's intermediates, and the reactants' complex and the deepest one where the potential binds them by over 34 kJ/mol, in one whole spin. That functional also gave the harmonic vibrations (by finite differences), the dipoles, the Mayer bond orders and the Hirshfeld charges, whose free atoms are spherical, spin-restricted Hartree–Fock ones.", "energies": "Single points on those structures in def2-TZVPD, with no counterpoise correction. ωB97M-V is the main method, and each molecule has the spin that is lowest in it. Open shells are unrestricted, and so is a singlet saddle, pair's complex or molecule with a partly filled d shell, where ωB97X-D3(BJ) finds that lower. Those states were tested for stability only in that functional, from which the others start. The d⁰ molecules of Cr, Ru and Os were tested too, unless a doubt says otherwise, but are taken as open shells only where all four functionals prefer that by 8 kJ/mol or more, since exact exchange favours it. Other singlet molecules are restricted and untested. r²SCAN has no exact exchange, and usually puts barriers too low. Spin–orbit coupling is left out, but for the levels of free O, OH and halogen atoms, which are from separate first-order PBE0 runs in our DFT code.", "CCSD(T)": "On restricted Hartree–Fock orbitals with a frozen core, in def2-TZVPP, plus MP2's change on going to def2-QZVPP. It isn't extrapolated to a complete basis. Transition metals' outer s and p shells, and the d shells of Ga to Br and In to I, are correlated in these valence bases with no counterpoise correction, which overbinds their saddles and complexes (by up to 26 kJ/mol, or 39%, in a few tests in MP2).", "thermal_terms": "Ideal gases at 1 bar, of rigid rotors with unscaled harmonic vibrations, each in one conformer. The entropy of modes under about 100 cm⁻¹ is damped by Grimme's formula. All the methods share these terms.", "rates": "Transition-state theory from the free reactants over each saddle, with Eckart's tunnelling. That is in series with their meeting, as hard spheres 5 Å across, and with the products' parting, by detailed balance with such a meeting (or for a single product, with its falling apart at kT/h). They're forward rates, in the limit of high pressure, with any complex in a steady state. An error of 10 kJ/mol changes one eightfold at 300 °C. The shared entropies' error can be tenfold too, and isn't in the spread."}, "known_errors": ["Against measurements on small molecules, ωB97M-V missed three of our five marks. Its reaction enthalpies are off by 7 kJ/mol on average (8%) in 27 cases with no transition metal, which passed, and by 20 (24%) in 14 with one, which missed. Its 16 rates of abstraction are off threefold on average, which passed. Its 12 other rates are off twentyfold, and their changes between like cases by 106%, which missed. The worst are its only two of transition metals: Ti(NMe2)4 with NH3 is ten million times too slow, for no known reason, and Fe(CO)4 with H2, which changes spin, 20,000 times too fast. Its 20 activation energies are off by 7 kJ/mol (42%), which missed. In that order CCSD(T), which lacks that Ti case, is off by 6%, 16%, elevenfold, eightfold and 21%. Four more cases have no calculated rate. Nearly all the rates are of silanes and germanes, and none is of Mo, W, Ru, Rh or Ir, nor of an exchange between centres, a silylation, an addition to an oxo or a transfer of O.", "In 47 random cases with a rate, most of them small, a separate search from other random starts gave one over ten times higher in 1 (2%), by 300,000 times, and over ten times lower in 2.", "DFT refines only the potential's lowest saddle for a stage, unless that fails. "], "molecules": {"HfF4": {"spin": "singlet", "reacting_bonds": ["Hf–F 1.90 Å, order 0.98"], "charges_e": ["Hf +1.07"], "dipole_D": 0.01, "symmetry_number": 12}, "Al(CH3)3": {"spin": "singlet", "reacting_bonds": ["Al–C 1.96 Å, order 1.05"], "dipole_D": 0.01, "symmetry_number": 6}, "Hf(CH3)F3": {"spin": "singlet", "reacting_bonds": ["Hf–C 2.20 Å, order 1.03"], "charges_e": ["Hf +0.97"], "dipole_D": 1.08, "symmetry_number": 3}, "Al(CH3)2F": {"spin": "singlet", "reacting_bonds": ["Al–F 1.67 Å, order 1.06"], "charges_e": ["Al +0.65"], "dipole_D": 1.97, "symmetry_number": 2}}, "reaction_enthalpy_at_298_K_kJ_mol": {"ωB97M-V": 11.1, "PW6B95-D3(BJ)": 9.9, "PBE0-D3(BJ)": 12.4, "r²SCAN-D4": 13.5, "CCSD(T)": 8.8, "range": "4.7 kJ/mol, 42% of their mean size", "signs": "agree"}, "of_which_zero_point_kJ_mol": -0.3, "reaction_entropy_at_298_K_J_mol_K": 22.7, "ωB97M-V_reaction_free_energy_at_1_bar_kJ_mol": {"100 °C": 2.5, "200 °C": 0.0, "300 °C": -2.5, "400 °C": -5.0}, "paths": [{"whole_spin": "singlet", "tries": 64, "path": "The lowest found. A lower one may exist.", "stages": [{"no_barrier": "On the potential the free reactants can fall together into an intermediate with both the old and the new bonds with no barrier. ωB97X-D3(BJ) single points at 21 places on that approach, from +2 to -126 kJ/mol over those molecules in their lowest spins, show none over 4 kJ/mol, though one between two of them wouldn't show, and that functional and basis tend to bind more than ωB97M-V does."}, {"no_barrier": "On the potential the free products can fall together into an intermediate with both the old and the new bonds with no barrier. ωB97X-D3(BJ) single points at 20 places on that approach, from +2 to -136 kJ/mol over those molecules in their lowest spins, show none over 4 kJ/mol, though one between two of them wouldn't show, and that functional and basis tend to bind more than ωB97M-V does."}], "lowest_complexes_found": [{"what": "the products' complex", "enthalpy_over_the_free_reactants_at_298_K_kJ_mol": {"ωB97M-V": -139.8, "PW6B95-D3(BJ)": -138.8, "PBE0-D3(BJ)": -130.2, "r²SCAN-D4": -139.7, "range": "9.6 kJ/mol, 7% of their mean size", "signs": "agree"}, "entropy_at_298_K_J_mol_K": -158.2, "parting": ["Hf–F 2.13 Å, order 0.45", "Al–C 4.17 Å, order 0.00"], "forming": ["Hf–C 2.19 Å, order 1.10", "Al–F 1.83 Å, order 0.56"], "other_bonds_between_the_two": ["F–Al 1.83 Å, order 0.56"], "charge_on_the_first_reactants_atoms_e": -0.05}, {"what": "an intermediate with both the old and the new bonds", "enthalpy_over_the_free_reactants_at_298_K_kJ_mol": {"ωB97M-V": -94.5, "PW6B95-D3(BJ)": -93.8, "PBE0-D3(BJ)": -90.3, "r²SCAN-D4": -97.3, "range": "7.0 kJ/mol, 7% of their mean size", "signs": "agree"}, "entropy_at_298_K_J_mol_K": -168.7, "parting": ["Hf–F 2.12 Å, order 0.45", "Al–C 2.14 Å, order 0.53"], "forming": ["Hf–C 2.37 Å, order 0.62", "Al–F 1.80 Å, order 0.59"], "charge_on_the_first_reactants_atoms_e": -0.09}]}], "rates": {"no_saddle": "The methods enter only by the reaction's free energy, so their agreement says nothing of the rate's error.", "°C": [100, 200, 300, 400], "log10_rate_constant_cm3_per_molecule_and_s": {"ωB97M-V": [-10.0, -9.8, -9.6, -9.6], "PW6B95-D3(BJ)": [-9.9, -9.7, -9.6, -9.5], "PBE0-D3(BJ)": [-10.2, -9.9, -9.7, -9.6], "r²SCAN-D4": [-10.3, -9.9, -9.7, -9.6], "CCSD(T)": [-9.9, -9.7, -9.6, -9.5], "range": [0.4, 0.2, 0.1, 0.1]}, "ωB97M-V_log10_chance_per_collision": [-0.5, -0.3, -0.2, -0.2], "ωB97M-V_limited_at_300_°C_by": "the reactants' meeting, so this is only a ceiling, and the need to line up can make the real rate far lower"}, "doubts": ["Some of these results are doubtful; see the notes after them."], "notes_on_the_results": {"doubts": ["At 100 °C and 1 bar a complex's free energy in ωB97M-V is 80 kJ/mol under both the free reactants' and the products'. So once collisions have cooled it the pair can be held there, and the products may come far more slowly than this rate, which counts only free reactants."]}, "run_times": ["search over shapes, conformers and spins, with the learned potential OrbMol-v2, 4 runs (5 to 13 atoms): 15 to 26 s each on 4 vCPUs (AMD EPYC, Intel Xeon).", "ωB97X-D3(BJ) relaxations and vibrations, and single points in four functionals, in PySCF, 2 runs (5 to 8 atoms): 80 to 135 s each on 8 vCPUs (AMD EPYC).", "ωB97X-D3(BJ) relaxations and vibrations, and single points in four functionals, in PySCF, 2 runs (10 to 13 atoms): 127 to 320 s each on 4 vCPUs (AMD EPYC).", "search for a reaction's path, with the learned potential OrbMol-v2 (18 atoms): 365 s on 16 vCPUs (AMD EPYC).", "ωB97X-D3(BJ) single points along a path, in PySCF, 2 runs (18 atoms): 398 to 488 s each on 8 vCPUs (AMD EPYC, Intel Xeon).", "ωB97X-D3(BJ) relaxation of a complex, its vibrations, and single points in four functionals, in PySCF, 2 runs (18 atoms): 1,394 to 1,736 s each on 8 vCPUs (AMD EPYC).", "CCSD(T) in a triple-zeta basis, and MP2 in that and a quadruple-zeta one, in PySCF, 4 runs (5 to 13 atoms): 176 to 486 s each on 8 vCPUs (AMD EPYC, Intel Xeon)."]}